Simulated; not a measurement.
{"reaction": "Rh(C2H4)2(acac) + NH3 → RhH(C2H4)2(acac)(NH2)", "what": "Oxidative addition in the gas: the metal inserts into the N–H bond of NH3.", "abbreviations": {"acac": "acetylacetonate, C5H7O2"}, "about": "One reaction of two uncharged molecules in the gas. The first is a precursor for atomic layer or chemical vapour deposition, a fragment of one or the product of its earlier exchanges, and the other a co-reactant, etchant, by-product or radical that it may meet. Such reactions run where doses overlap, and are only analogues of those on a surface. The reaction was listed by rule, so the same pair may react faster in another way, and its molecules may never have been made. Each is taken as a monomer, though some, such as BH3 and many of Al's, dimerise. Formulas show which atoms are joined, and no multiple bonds.", "method": {"program": "PySCF 2.15.1, in Gaussian basis sets with density fitting. Elements beyond Kr have scalar-relativistic core potentials, and lighter ones no relativity.", "search": "The learned potential OrbMol-v2 searched each molecule's shapes, conformers and spins. It sought the path from random guesses with the bonds half made, and by drawing the free molecules together, and followed each saddle down on both sides. Isomers of one complex are taken to interconvert freely.", "structures": "The lowest few forms of each molecule and the lowest path's saddles were relaxed in ωB97X-D3(BJ), in def2-TZVP with def2-SVP on C and H. So were that path's intermediates, and the reactants' complex and the deepest one where the potential binds them by over 34 kJ/mol, in one whole spin. That functional also gave the harmonic vibrations (by finite differences), the dipoles, the Mayer bond orders and the Hirshfeld charges, whose free atoms are spherical, spin-restricted Hartree–Fock ones.", "energies": "Single points on those structures in def2-TZVPD, with no counterpoise correction. ωB97M-V is the main method, and each molecule has the spin that is lowest in it. Open shells are unrestricted, and so is a singlet saddle, pair's complex or molecule with a partly filled d shell, where ωB97X-D3(BJ) finds that lower. Those states were tested for stability only in that functional, from which the others start. The d⁰ molecules of Cr, Ru and Os were tested too, unless a doubt says otherwise, but are taken as open shells only where all four functionals prefer that by 8 kJ/mol or more, since exact exchange favours it. Other singlet molecules are restricted and untested. r²SCAN has no exact exchange, and usually puts barriers too low. Spin–orbit coupling is left out, but for the levels of free O, OH and halogen atoms, which are from separate first-order PBE0 runs in our DFT code.", "thermal_terms": "Ideal gases at 1 bar, of rigid rotors with unscaled harmonic vibrations, each in one conformer. The entropy of modes under about 100 cm⁻¹ is damped by Grimme's formula. All the methods share these terms.", "rates": "Transition-state theory from the free reactants over each saddle, with Eckart's tunnelling. That is in series with their meeting, as hard spheres 5 Å across, and with the products' parting, by detailed balance with such a meeting (or for a single product, with its falling apart at kT/h). They're forward rates, in the limit of high pressure, with any complex in a steady state. An error of 10 kJ/mol changes one eightfold at 300 °C. The shared entropies' error can be tenfold too, and isn't in the spread."}, "known_errors": ["Against measurements on small molecules, ωB97M-V missed three of our five marks. Its reaction enthalpies are off by 7 kJ/mol on average (8%) in 27 cases with no transition metal, which passed, and by 20 (24%) in 14 with one, which missed. Its 16 rates of abstraction are off threefold on average, which passed. Its 12 other rates are off twentyfold, and their changes between like cases by 106%, which missed. The worst are its only two of transition metals: Ti(NMe2)4 with NH3 is ten million times too slow, for no known reason, and Fe(CO)4 with H2, which changes spin, 20,000 times too fast. Its 20 activation energies are off by 7 kJ/mol (42%), which missed. In that order CCSD(T), which lacks that Ti case, is off by 6%, 16%, elevenfold, eightfold and 21%. Four more cases have no calculated rate. Nearly all the rates are of silanes and germanes, and none is of Mo, W, Ru, Rh or Ir, nor of an exchange between centres, a silylation, an addition to an oxo or a transfer of O.", "In 47 random cases with a rate, most of them small, a separate search from other random starts gave one over ten times higher in 1 (2%), by 300,000 times, and over ten times lower in 2.", "DFT refines only the potential's lowest saddle for a stage, unless that fails. "], "molecules": {"Rh(C2H4)2(acac)": {"spin": "singlet", "charges_e": ["Rh +0.36"], "dipole_D": 1.29, "symmetry_number": 2}, "NH3": {"spin": "singlet", "reacting_bonds": ["N–H 1.01 Å, order 1.00"], "charges_e": ["N -0.33"], "dipole_D": 1.7, "symmetry_number": 3}, "RhH(C2H4)2(acac)(NH2)": {"spin": "singlet", "reacting_bonds": ["Rh–N 2.00 Å, order 0.99", "Rh–H 1.55 Å, order 0.73"], "charges_e": ["Rh +0.44"], "dipole_D": 2.47, "symmetry_number": 1}}, "the_parted_bond_in_the_product": "N–H 2.50 Å, order 0.00", "reaction_enthalpy_at_298_K_kJ_mol": {"ωB97M-V": 106.7, "PW6B95-D3(BJ)": 120.6, "PBE0-D3(BJ)": 115.5, "r²SCAN-D4": 99.2, "range": "21.4 kJ/mol, 19% of their mean size", "signs": "agree"}, "of_which_zero_point_kJ_mol": -0.3, "reaction_entropy_at_298_K_J_mol_K": -134.6, "ωB97M-V_reaction_free_energy_at_1_bar_kJ_mol": {"100 °C": 157.0, "200 °C": 170.4, "300 °C": 183.5, "400 °C": 196.4}, "paths": [{"whole_spin": "singlet", "tries": 200, "path": "The lowest found. A lower one may exist.", "stages": [{"saddle_between": "the reactants' complex and the product, by descents on the potential, whose saddle is like this one", "imaginary_mode_cm-1": "1157i", "enthalpy_over_the_free_reactants_at_298_K_kJ_mol": {"ωB97M-V": 159.5, "PW6B95-D3(BJ)": 170.4, "PBE0-D3(BJ)": 157.3, "r²SCAN-D4": 139.7, "range": "30.7 kJ/mol, 20% of their mean size", "signs": "agree"}, "of_which_zero_point_kJ_mol": -7.1, "entropy_at_298_K_J_mol_K": -136.4, "parting": ["N–H 1.58 Å, order 0.17"], "forming": ["Rh–N 2.04 Å, order 0.82", "Rh–H 1.54 Å, order 0.60"], "charge_on_the_first_reactants_atoms_e": 0.12, "structure_Å": "Rh 0.00 0.00 0.00; C 1.94 -0.60 -0.84; H 2.62 0.22 -0.58; H 1.88 -0.86 -1.90; C 1.53 -1.51 0.14; H 1.12 -2.48 -0.15; H 1.91 -1.44 1.16; C -1.54 1.50 0.10; H -1.48 1.90 1.12; H -2.50 1.08 -0.19; C -0.62 1.92 -0.86; H 0.18 2.62 -0.61; H -0.87 1.84 -1.93; C 1.86 1.94 3.43; H 1.63 2.98 3.15; H 2.91 1.75 3.14; H 1.76 1.82 4.52; C 0.96 1.00 2.66; O 1.07 1.10 1.39; C 0.10 0.15 3.37; H 0.15 0.21 4.46; C -0.81 -0.79 2.83; C -1.64 -1.61 3.80; H -1.46 -2.68 3.60; H -1.43 -1.39 4.85; H -2.71 -1.43 3.59; O -1.02 -1.01 1.61; N -0.95 -0.99 -1.51; H -0.79 -1.98 -1.38; H 0.16 0.13 -1.53; H -1.95 -0.83 -1.40"}]}], "rates": {"°C": [100, 200, 300, 400], "log10_rate_constant_cm3_per_molecule_and_s": {"ωB97M-V": [-35.5, -30.7, -27.6, -25.3], "PW6B95-D3(BJ)": [-37.0, -31.9, -28.6, -26.2], "PBE0-D3(BJ)": [-35.2, -30.5, -27.4, -25.1], "r²SCAN-D4": [-32.7, -28.6, -25.8, -23.8], "range": [4.3, 3.3, 2.8, 2.4]}, "ωB97M-V_log10_chance_per_collision": [-26.2, -21.5, -18.4, -16.2], "ωB97M-V_limited_at_300_°C_by": "a saddle", "ωB97M-V_tunnelling_factor_at_the_highest_saddle": [2.6, 1.8, 1.5, 1.3]}, "doubts": ["A single product has to lose its energy in collisions, so at a reactor's low pressure the rate can be far lower, or the product may fall apart in another way."], "run_times": ["search over shapes, conformers and spins, with the learned potential OrbMol-v2, 2 runs (27 to 31 atoms): 146 to 217 s each on 16 vCPUs (AMD EPYC).", "ωB97X-D3(BJ) relaxations and vibrations, and single points in four functionals, in PySCF, 3 runs (27 to 31 atoms): 2,553 to 7,598 s each on 16 vCPUs (Intel Xeon).", "search over shapes, conformers and spins, with the learned potential OrbMol-v2 (4 atoms): 12 s on 4 vCPUs (AMD EPYC).", "ωB97X-D3(BJ) relaxations and vibrations, and single points in four functionals, in PySCF (4 atoms): 16 s on 4 vCPUs (AMD EPYC).", "search for a reaction's path, with the learned potential OrbMol-v2, 2 runs (31 atoms): 2,265 to 2,490 s each on 16 vCPUs (AMD EPYC).", "ωB97X-D3(BJ) saddle search and vibrations, and single points in four functionals, in PySCF (31 atoms): 3,745 s on 16 vCPUs (AMD EPYC)."]}